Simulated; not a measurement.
{"material": "I4₁/amd CaCrO₄(100) on P4₂/mnm MgF₂(100)", "family": "junctions of semiconductors and insulators", "design": {"substrate": "MgF2", "film": "CaCrO4", "fit": 1}, "method": "One abrupt interface between two stoichiometric slabs in vacuum, at 0 K, with the film strained to the substrate. Indices are on the axes of each space group's standard setting. Each crystal was relaxed beforehand in r²SCAN+rVV10 in VASP. The learned potential PET-MAD ranked its faces and endings, and with D3 chose the arrangement, and but for magnetic metals and some other magnets set the film's thinning and inner displacements and each slab's far face, which DFT holds as they are. r²SCAN+rVV10 in our DFT code (PAW, 480 eV, dipole correction) relaxed up to 6 Å on each side of the interface, and the same atoms of each slab alone, for up to three pairs of endings. The values are those of the pair with the highest work of separation less the cost of its two cuts, which is the potential's less what the bare slabs gain in DFT. Band edges are those of the unstrained bulk crystals in HSE06, plus any spin–orbit shift from r²SCAN in VASP, lined up by the atoms' potentials in each slab's middle, and followed to the interface along any field there.", "check_against_measurements": {"summary": "The valence offsets were compared with published measurements on 103 pairs, whatever face was measured, and the conduction offsets on 40, many of them derived from measured gaps. They were 0.91 and 0.93 eV off (root mean square). Half of the valence offsets were within 0.38 eV, but 19 missed by over 1 eV, and the worst by 3.9 eV. Sorted afterwards, those with a face that is said to be made neutral by a partly filled plane, or with a warning of a field, did no better than predicting no change, and those with a gap of over 6 eV were about 1.2 eV off. The work and the dipole are unchecked. About a fifth of the library was added after this comparison: most of its magnets, ordered alloys and semimetals, every crystal of over 24 atoms, and those with Pr, Nd or a noble gas.", "properties": {"valence offset": {"bar": "missed, with a mean error in a change of 0.92 eV, against a bar of 0.35 and 1.76 for predicting no change", "least_change_taken_as_resolved": "0.95 eV"}, "conduction offset": {"bar": "missed, with a mean error in a change of 0.70 eV, against a bar of 0.35 and 1.42 for predicting no change", "least_change_taken_as_resolved": "0.95 eV"}}}, "known_limit": "Our DFT code often warns that a k-mesh, which is shifted off Γ, lacks the crystal's symmetry. For 107 bulk crystals with that warning, the HSE06 gaps were within 0.1 eV of VASP's. Its effect on the slabs is untested.", "warnings": ["Nothing tests how far the two crystals would react in time, or whether this interface could be grown. Other faces, endings or oxygen contents can give very different values."], "substrate": {"formula": "MgF2", "space_group": "P4_2/mnm", "lattice_lengths_A": [4.586, 4.586, 3.027], "face": "(100)", "cells_in_the_ending": 1, "outer_planes_before_relaxing": "F, Mg at 0.9 Å, F at 1.8 Å, F at 2.3 Å", "on_the_relaxed_bare_face": "each element's outermost atom lies at a depth of 0.0 Å for F and 1.0 Å for Mg", "hse06_gap_eV": 9.63, "r2scan_rvv10_gap_without_spin_orbit_coupling_eV": 8.14, "spin_orbit_coupling_included": false, "bare_ionisation_energy_eV": 11.62, "bare_electron_affinity_eV": 1.98}, "film": {"formula": "CaCrO4", "space_group": "I4_1/amd", "lattice_lengths_A": [7.217, 7.217, 6.256], "face": "(100)", "cells_in_the_ending": 1, "outer_planes_before_relaxing": "O₂, Ca₂Cr₂O₄ at 1.3 Å, O₂ at 2.6 Å", "on_the_relaxed_bare_face": "each element's outermost atom lies at a depth of 0.0 Å for O, 1.2 Å for Cr and 1.4 Å for Ca", "note": "The lattice lengths are the unstrained crystal's, and the bare levels the strained film's.", "hse06_gap_eV": 3.56, "r2scan_rvv10_gap_without_spin_orbit_coupling_eV": 2.47, "spin_orbit_coupling_included": false, "bare_ionisation_energy_eV": 8.75, "bare_electron_affinity_eV": 5.19}, "fit": "2 cells of CaCrO₄(100) on 6 of MgF₂(100), with [001] along [001], in 83.3 Å² and 264 atoms; the film is strained by −3.2% and −4.7% in the plane and +1.9% along its normal", "values": {"valence_offset_eV": 2.22, "conduction_offset_eV": -3.85, "work_of_separation_J_per_m2": 0.31, "shortest_distance_across_A": 2.09, "interface_dipole_eV": -0.65, "alignment": "straddling (type I), with the lower conduction edge in CaCrO₄ and the higher valence edge in CaCrO₄"}, "standard_errors": {}, "definitions": {"valence_offset_eV": "The film's valence edge less the substrate's.", "conduction_offset_eV": "The film's conduction edge less the substrate's.", "work_of_separation_J_per_m2": "The energy to part the interface into two relaxed slabs, with the film still strained.", "shortest_distance_across_A": "The shortest distance between an atom of the substrate and one of the film.", "interface_dipole_eV": "How far joining raises the film's levels against the substrate's, from where a common vacuum level puts them."}, "search": ["the learned potential PET-MAD, with D3's dispersion, relaxed 32 placings, and has a work of separation of 0.27 J/m² for this one", "MgF₂ ends, before relaxing and in one cell of its face, in F, Mg at 0.9 Å, F at 1.8 Å, F at 2.3 Å", "CaCrO₄ ends, before relaxing and in one cell of its face, in O₂, Ca₂Cr₂O₄ at 1.3 Å, O₂ at 2.6 Å"], "other_endings": [], "bonding": "shortest distance across 2.09 Å (O–Mg, the film's atom first); contacts within 1.17 times their covalent radii and 0.7 Å of both atoms' shortest: O–Mg 4.8 per nm² at 2.09–2.41 Å, Ca–F 3.6 per nm² at 2.47–2.64 Å", "structure": {"cell_A": [[6.053, 0.0, 0.0], [0.0, 13.759, 0.0], [0.0, 0.0, 50.4]], "symbols": "F Mg F F Mg F F Mg F F Mg F F Mg F F Mg F F Mg F F Mg F F Mg F F Mg F F Mg F F Mg F F Mg F F Mg F F Mg F F Mg F F Mg F F Mg F F Mg F F Mg F F Mg F F Mg F F Mg F F Mg F F Mg F F Mg F F Mg F F Mg F F Mg F F Mg F F Mg F F Mg F F Mg F F Mg F F Mg F F Mg F F Mg F F Mg F F Mg F F Mg F F Mg F F Mg F F Mg F F Mg F F Mg F F Mg F F Mg F F Mg F O O Ca Ca Cr Cr O O O O O O O O Ca Ca Cr Cr O O O O O O O O Ca Ca Cr Cr O O O O O O O O Ca Ca Cr Cr O O O O O O O O Ca Ca Cr Cr O O O O O O O O Ca Ca Cr Cr O O O O O O O O Ca Ca Cr Cr O O O O O O O O Ca Ca Cr Cr O O O O O O O O Ca Ca Cr Cr O O O O O O O O Ca Ca Cr Cr O O O O O O", "substrate_atoms": 144, "positions_from_the_learned_potential_A": [[6.05, 1.64, 6.95], [1.51, 2.24, 7.93], [6.05, 3.31, 8.78], [1.51, 0.95, 9.39], [6.05, 0.0, 10.27], [1.51, 3.66, 11.16], [0.0, 1.37, 11.68], [1.51, 2.29, 12.58], [0.0, 3.2, 13.48], [1.51, 0.9, 13.97], [0.0, 0.0, 14.87], [1.51, 3.68, 15.78], [0.0, 1.39, 16.26], [1.51, 2.29, 17.16], [0.0, 3.2, 18.07], [1.51, 0.9, 18.55], [0.0, 0.0, 19.46], [1.5, 3.65, 20.32], [0.0, 1.37, 20.85], [1.48, 2.31, 21.75], [6.0, 3.29, 22.6], [1.55, 0.99, 23.18], [0.1, 13.75, 24.21], [1.52, 3.49, 24.7], [6.05, 6.22, 6.95], [1.51, 6.82, 7.93], [6.05, 7.89, 8.78], [1.51, 5.54, 9.39], [6.05, 4.59, 10.27], [1.51, 8.25, 11.16], [0.0, 5.96, 11.68], [1.51, 6.88, 12.58], [0.0, 7.78, 13.48], [1.51, 5.49, 13.97], [0.0, 4.59, 14.87], [1.51, 8.27, 15.78], [0.0, 5.97, 16.26], [1.51, 6.88, 17.16], [0.0, 7.78, 18.07], [1.51, 5.49, 18.55], [0.0, 4.59, 19.46], [1.5, 8.24, 20.36], [6.03, 5.95, 20.93], [1.47, 6.88, 21.82], [0.02, 7.86, 22.79], [1.42, 5.63, 23.38], [5.93, 4.37, 24.27], [1.84, 9.0, 25.3], [6.05, 10.81, 6.95], [1.51, 11.41, 7.93], [6.05, 12.48, 8.78], [1.51, 10.13, 9.39], [6.05, 9.18, 10.27], [1.51, 12.83, 11.16], [0.0, 10.55, 11.68], [1.51, 11.47, 12.58], [0.0, 12.37, 13.48], [1.51, 10.08, 13.97], [0.0, 9.17, 14.87], [1.51, 12.85, 15.78], [0.0, 10.56, 16.26], [1.51, 11.47, 17.16], [0.0, 12.37, 18.07], [1.51, 10.08, 18.55], [0.0, 9.17, 19.46], [1.52, 12.82, 20.3], [6.05, 10.56, 20.84], [1.51, 11.46, 21.71], [0.09, 12.49, 22.62], [1.46, 10.19, 23.19], [0.01, 9.2, 24.43], [1.85, 13.34, 25.17], [3.03, 1.64, 6.95], [4.54, 2.24, 7.93], [3.03, 3.31, 8.78], [4.54, 0.95, 9.39], [3.03, 0.0, 10.27], [4.54, 3.66, 11.16], [3.03, 1.37, 11.68], [4.54, 2.29, 12.58], [3.03, 3.2, 13.48], [4.54, 0.9, 13.97], [3.03, 0.0, 14.87], [4.54, 3.68, 15.78], [3.03, 1.39, 16.26], [4.54, 2.29, 17.16], [3.03, 3.2, 18.07], [4.54, 0.9, 18.55], [3.03, 0.0, 19.46], [4.55, 3.64, 20.29], [3.03, 1.34, 20.88], [4.55, 2.3, 21.71], [3.04, 3.27, 22.45], [4.63, 1.09, 23.26], [3.15, 13.75, 23.87], [4.17, 3.65, 25.04], [3.03, 6.22, 6.95], [4.54, 6.82, 7.93], [3.03, 7.89, 8.78], [4.54, 5.54, 9.39], [3.03, 4.59, 10.27], [4.54, 8.25, 11.16], [3.03, 5.96, 11.68], [4.54, 6.88, 12.58], [3.03, 7.78, 13.48], [4.54, 5.49, 13.97], [3.03, 4.59, 14.87], [4.54, 8.27, 15.78], [3.03, 5.97, 16.26], [4.54, 6.88, 17.16], [3.03, 7.78, 18.07], [4.54, 5.49, 18.55], [3.03, 4.59, 19.46], [4.55, 8.24, 20.38], [3.02, 5.91, 20.95], [4.56, 6.89, 21.87], [2.98, 7.83, 22.61], [4.5, 5.55, 23.36], [2.9, 4.49, 23.9], [4.36, 8.43, 24.88], [3.03, 10.81, 6.95], [4.54, 11.41, 7.93], [3.03, 12.48, 8.78], [4.54, 10.13, 9.39], [3.03, 9.18, 10.27], [4.54, 12.83, 11.16], [3.03, 10.55, 11.68], [4.54, 11.47, 12.58], [3.03, 12.37, 13.48], [4.54, 10.08, 13.97], [3.03, 9.17, 14.87], [4.54, 12.85, 15.78], [3.03, 10.56, 16.26], [4.54, 11.47, 17.16], [3.03, 12.37, 18.07], [4.54, 10.08, 18.55], [3.03, 9.17, 19.46], [4.55, 12.84, 20.34], [3.06, 10.52, 20.89], [4.6, 11.51, 21.78], [3.01, 12.42, 22.52], [4.61, 10.26, 23.25], [3.05, 9.27, 23.86], [4.56, 12.8, 24.71], [5.54, 10.77, 43.45], [0.1, 7.35, 43.45], [2.09, 7.34, 42.05], [3.55, 10.78, 42.05], [0.51, 10.78, 42.22], [5.13, 7.34, 42.22], [1.54, 5.18, 42.29], [4.1, 6.06, 42.29], [1.54, 9.5, 42.26], [4.1, 8.61, 42.26], [6.04, 7.32, 40.84], [5.66, 10.79, 40.85], [2.57, 7.33, 39.79], [3.08, 10.8, 39.79], [5.15, 10.78, 38.5], [0.49, 7.35, 38.5], [3.52, 7.34, 38.47], [2.12, 10.79, 38.47], [4.53, 8.63, 38.47], [1.12, 9.51, 38.48], [4.53, 6.07, 38.45], [1.11, 5.19, 38.46], [3.08, 3.9, 37.16], [2.56, 7.35, 37.16], [5.58, 10.78, 36.14], [0.06, 7.35, 36.14], [2.1, 7.35, 34.82], [3.54, 10.79, 34.82], [0.5, 10.78, 34.82], [5.14, 7.35, 34.81], [1.55, 5.15, 34.82], [4.09, 6.11, 34.82], [1.55, 9.55, 34.81], [4.08, 8.59, 34.81], [0.06, 7.34, 33.49], [5.58, 10.79, 33.49], [2.56, 7.34, 32.47], [3.08, 10.79, 32.47], [5.13, 10.79, 31.17], [0.48, 7.33, 31.12], [3.51, 7.35, 31.14], [2.1, 10.8, 31.17], [4.53, 8.62, 31.13], [1.1, 9.51, 31.13], [4.51, 6.06, 31.15], [1.14, 5.18, 31.12], [3.12, 3.85, 29.85], [2.54, 7.37, 29.83], [5.5, 11.08, 28.81], [5.89, 7.08, 28.77], [2.08, 7.52, 27.46], [3.51, 10.88, 27.58], [0.48, 10.83, 27.58], [5.08, 7.4, 27.4], [1.81, 5.31, 28.0], [3.96, 6.25, 26.99], [1.47, 9.6, 27.95], [4.16, 8.73, 27.64], [0.15, 7.51, 26.24], [5.69, 10.58, 26.2], [5.54, 3.89, 43.45], [0.1, 0.47, 43.45], [2.09, 0.46, 42.05], [3.55, 3.9, 42.05], [0.51, 3.9, 42.22], [5.13, 0.46, 42.22], [1.54, 12.06, 42.29], [4.1, 12.94, 42.29], [1.54, 2.62, 42.26], [4.1, 1.73, 42.26], [6.04, 0.45, 40.84], [5.66, 3.91, 40.85], [2.57, 0.45, 39.79], [3.08, 3.92, 39.79], [5.15, 3.91, 38.5], [0.49, 0.47, 38.5], [3.52, 0.46, 38.47], [2.12, 3.91, 38.47], [4.53, 1.75, 38.47], [1.12, 2.63, 38.48], [4.53, 12.94, 38.45], [1.11, 12.06, 38.46], [3.08, 10.78, 37.16], [2.56, 0.47, 37.16], [5.58, 3.9, 36.14], [0.06, 0.47, 36.14], [2.1, 0.47, 34.82], [3.54, 3.91, 34.82], [0.5, 3.91, 34.82], [5.14, 0.47, 34.81], [1.55, 12.03, 34.82], [4.09, 12.99, 34.82], [1.55, 2.67, 34.81], [4.08, 1.71, 34.81], [0.06, 0.46, 33.49], [5.58, 3.91, 33.49], [2.56, 0.46, 32.47], [3.08, 3.91, 32.47], [5.16, 3.9, 31.18], [0.47, 0.47, 31.14], [3.5, 0.46, 31.14], [2.14, 3.89, 31.15], [4.5, 1.74, 31.12], [1.12, 2.62, 31.16], [4.52, 12.95, 31.15], [1.08, 12.07, 31.21], [3.06, 10.86, 29.86], [2.54, 0.43, 29.82], [5.67, 3.93, 28.86], [0.0, 0.52, 28.74], [2.0, 0.56, 27.44], [3.74, 4.05, 27.47], [0.72, 4.16, 27.67], [5.05, 0.62, 27.47], [1.5, 12.1, 27.43], [4.09, 13.07, 27.34], [1.6, 2.82, 27.39], [3.99, 1.84, 27.62], [5.96, 0.86, 26.13], [5.95, 4.62, 26.35]], "relaxed_positions_A": [[6.05, 1.64, 6.95], [1.51, 2.24, 7.93], [6.05, 3.31, 8.78], [1.51, 0.95, 9.39], [6.05, 0.0, 10.27], [1.51, 3.66, 11.16], [0.0, 1.37, 11.68], [1.51, 2.29, 12.58], [0.0, 3.2, 13.48], [1.51, 0.9, 13.97], [0.0, 0.0, 14.87], [1.51, 3.68, 15.78], [0.0, 1.39, 16.26], [1.51, 2.29, 17.16], [0.0, 3.2, 18.07], [1.51, 0.9, 18.55], [0.0, 0.0, 19.46], [1.5, 3.66, 20.33], [0.0, 1.37, 20.86], [1.48, 2.31, 21.76], [6.0, 3.3, 22.61], [1.55, 0.99, 23.19], [0.1, 13.75, 24.21], [1.52, 3.48, 24.71], [6.05, 6.22, 6.95], [1.51, 6.82, 7.93], [6.05, 7.89, 8.78], [1.51, 5.54, 9.39], [6.05, 4.59, 10.27], [1.51, 8.25, 11.16], [0.0, 5.96, 11.68], [1.51, 6.88, 12.58], [0.0, 7.78, 13.48], [1.51, 5.49, 13.97], [0.0, 4.59, 14.87], [1.51, 8.27, 15.78], [0.0, 5.97, 16.26], [1.51, 6.88, 17.16], [0.0, 7.78, 18.07], [1.51, 5.49, 18.55], [0.0, 4.59, 19.46], [1.5, 8.24, 20.37], [6.03, 5.95, 20.94], [1.47, 6.89, 21.83], [0.02, 7.86, 22.81], [1.42, 5.64, 23.4], [5.93, 4.38, 24.28], [1.87, 9.08, 25.34], [6.05, 10.81, 6.95], [1.51, 11.41, 7.93], [6.05, 12.48, 8.78], [1.51, 10.13, 9.39], [6.05, 9.18, 10.27], [1.51, 12.83, 11.16], [0.0, 10.55, 11.68], [1.51, 11.47, 12.58], [0.0, 12.37, 13.48], [1.51, 10.08, 13.97], [0.0, 9.17, 14.87], [1.51, 12.85, 15.78], [0.0, 10.56, 16.26], [1.51, 11.47, 17.16], [0.0, 12.37, 18.07], [1.51, 10.08, 18.55], [0.0, 9.17, 19.46], [1.52, 12.82, 20.31], [6.05, 10.57, 20.84], [1.51, 11.46, 21.72], [0.09, 12.5, 22.63], [1.45, 10.19, 23.2], [0.02, 9.19, 24.47], [1.84, 13.33, 25.17], [3.03, 1.64, 6.95], [4.54, 2.24, 7.93], [3.03, 3.31, 8.78], [4.54, 0.95, 9.39], [3.03, 0.0, 10.27], [4.54, 3.66, 11.16], [3.03, 1.37, 11.68], [4.54, 2.29, 12.58], [3.03, 3.2, 13.48], [4.54, 0.9, 13.97], [3.03, 0.0, 14.87], [4.54, 3.68, 15.78], [3.03, 1.39, 16.26], [4.54, 2.29, 17.16], [3.03, 3.2, 18.07], [4.54, 0.9, 18.55], [3.03, 0.0, 19.46], [4.55, 3.65, 20.3], [3.03, 1.33, 20.89], [4.55, 2.3, 21.71], [3.04, 3.28, 22.46], [4.63, 1.1, 23.27], [3.15, 13.76, 23.87], [4.17, 3.65, 25.05], [3.03, 6.22, 6.95], [4.54, 6.82, 7.93], [3.03, 7.89, 8.78], [4.54, 5.54, 9.39], [3.03, 4.59, 10.27], [4.54, 8.25, 11.16], [3.03, 5.96, 11.68], [4.54, 6.88, 12.58], [3.03, 7.78, 13.48], [4.54, 5.49, 13.97], [3.03, 4.59, 14.87], [4.54, 8.27, 15.78], [3.03, 5.97, 16.26], [4.54, 6.88, 17.16], [3.03, 7.78, 18.07], [4.54, 5.49, 18.55], [3.03, 4.59, 19.46], [4.55, 8.24, 20.39], [3.02, 5.91, 20.97], [4.55, 6.9, 21.89], [2.98, 7.83, 22.63], [4.5, 5.55, 23.38], [2.91, 4.49, 23.9], [4.35, 8.41, 24.88], [3.03, 10.81, 6.95], [4.54, 11.41, 7.93], [3.03, 12.48, 8.78], [4.54, 10.13, 9.39], [3.03, 9.18, 10.27], [4.54, 12.83, 11.16], [3.03, 10.55, 11.68], [4.54, 11.47, 12.58], [3.03, 12.37, 13.48], [4.54, 10.08, 13.97], [3.03, 9.17, 14.87], [4.54, 12.85, 15.78], [3.03, 10.56, 16.26], [4.54, 11.47, 17.16], [3.03, 12.37, 18.07], [4.54, 10.08, 18.55], [3.03, 9.17, 19.46], [4.55, 12.85, 20.35], [3.06, 10.51, 20.91], [4.6, 11.51, 21.79], [3.01, 12.42, 22.54], [4.62, 10.26, 23.27], [3.06, 9.28, 23.87], [4.55, 12.79, 24.71], [5.54, 10.76, 43.44], [0.1, 7.35, 43.44], [2.09, 7.33, 42.04], [3.55, 10.78, 42.04], [0.51, 10.77, 42.21], [5.13, 7.33, 42.21], [1.54, 5.17, 42.28], [4.1, 6.06, 42.28], [1.54, 9.5, 42.25], [4.1, 8.61, 42.25], [6.04, 7.32, 40.83], [5.66, 10.79, 40.84], [2.56, 7.33, 39.78], [3.08, 10.8, 39.78], [5.15, 10.78, 38.49], [0.48, 7.34, 38.49], [3.52, 7.34, 38.46], [2.12, 10.78, 38.46], [4.52, 8.62, 38.46], [1.11, 9.5, 38.47], [4.53, 6.06, 38.44], [1.11, 5.18, 38.45], [3.08, 3.9, 37.15], [2.55, 7.35, 37.15], [5.58, 10.77, 36.13], [0.05, 7.35, 36.13], [2.09, 7.34, 34.8], [3.54, 10.78, 34.8], [0.5, 10.78, 34.8], [5.14, 7.34, 34.8], [1.55, 5.14, 34.81], [4.09, 6.1, 34.81], [1.55, 9.54, 34.8], [4.08, 8.58, 34.8], [0.05, 7.34, 33.47], [5.58, 10.79, 33.48], [2.55, 7.33, 32.46], [3.08, 10.79, 32.46], [5.13, 10.79, 31.16], [0.47, 7.33, 31.1], [3.5, 7.34, 31.13], [2.1, 10.8, 31.16], [4.53, 8.62, 31.12], [1.1, 9.51, 31.12], [4.51, 6.06, 31.13], [1.13, 5.18, 31.11], [3.11, 3.84, 29.84], [2.53, 7.37, 29.82], [5.48, 11.09, 28.81], [5.89, 7.06, 28.73], [2.09, 7.52, 27.46], [3.51, 10.87, 27.54], [0.48, 10.83, 27.58], [5.08, 7.39, 27.36], [1.83, 5.32, 28.01], [3.97, 6.25, 26.94], [1.46, 9.6, 27.97], [4.16, 8.72, 27.64], [0.17, 7.53, 26.21], [5.68, 10.56, 26.2], [5.54, 3.88, 43.44], [0.1, 0.47, 43.44], [2.09, 0.45, 42.04], [3.55, 3.9, 42.04], [0.51, 3.89, 42.21], [5.13, 0.45, 42.21], [1.54, 12.05, 42.28], [4.1, 12.94, 42.28], [1.54, 2.62, 42.25], [4.1, 1.73, 42.25], [6.04, 0.44, 40.83], [5.66, 3.91, 40.84], [2.56, 0.45, 39.78], [3.08, 3.92, 39.78], [5.15, 3.9, 38.49], [0.48, 0.46, 38.49], [3.52, 0.46, 38.46], [2.12, 3.9, 38.46], [4.52, 1.74, 38.46], [1.11, 2.62, 38.47], [4.53, 12.94, 38.44], [1.11, 12.06, 38.45], [3.08, 10.78, 37.15], [2.55, 0.47, 37.15], [5.58, 3.89, 36.13], [0.05, 0.47, 36.13], [2.09, 0.46, 34.8], [3.54, 3.9, 34.8], [0.5, 3.9, 34.8], [5.14, 0.46, 34.8], [1.55, 12.02, 34.81], [4.09, 12.98, 34.81], [1.55, 2.66, 34.8], [4.08, 1.7, 34.8], [0.05, 0.46, 33.47], [5.58, 3.91, 33.48], [2.55, 0.45, 32.46], [3.08, 3.91, 32.46], [5.16, 3.9, 31.16], [0.47, 0.47, 31.13], [3.5, 0.46, 31.13], [2.13, 3.89, 31.14], [4.51, 1.74, 31.12], [1.11, 2.61, 31.16], [4.53, 12.95, 31.14], [1.08, 12.07, 31.2], [3.06, 10.86, 29.85], [2.54, 0.43, 29.81], [5.67, 3.94, 28.86], [0.0, 0.52, 28.75], [2.0, 0.55, 27.43], [3.74, 4.05, 27.46], [0.73, 4.17, 27.68], [5.04, 0.62, 27.47], [1.5, 12.09, 27.43], [4.08, 13.07, 27.35], [1.6, 2.82, 27.39], [3.99, 1.84, 27.62], [5.96, 0.85, 26.14], [5.96, 4.64, 26.36]], "largest_force_eV_per_A": 0.057}, "notes_on_the_results": {"warnings": ["In the slab of CaCrO₄, the elements' potentials have shifted from the bulk's by amounts that differ by 0.59 eV, and their mean places its edges."]}, "run_times": ["structure search with the learned potential PET-MAD and D3 (264 atoms): 839 s on 16 vCPUs (AMD EPYC).", "r²SCAN+rVV10 potentials and edges of a bulk crystal in our DFT code, 2 runs (6 to 12 atoms): 3 to 6 s each on 16 vCPUs (AMD EPYC, Intel Xeon).", "HSE06 band edges of a bulk crystal in our DFT code, 2 runs (6 to 12 atoms): 5 to 11 s each on 16 vCPUs (Intel Xeon).", "r²SCAN+rVV10 relaxation of a slab in our DFT code, 3 runs (120 to 264 atoms): 140 to 753 s each on 16 vCPUs (AMD EPYC, Intel Xeon).", "r²SCAN+rVV10 single point of a slab in our DFT code, 3 runs (120 to 264 atoms): 57 to 262 s each on 16 vCPUs (AMD EPYC, Intel Xeon)."]}